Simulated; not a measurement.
{"series": "Ni clusters on a free monolayer of MoS₂, with one top S in 16 missing", "what_changes": "the number of atoms", "about": "These values are gathered from the members' own records, and the series may have further members that aren't given here. A pair of members is compared in the methods that have both. The methods disagree on it if two put it in opposite orders, each by more than any stated margin, and it's otherwise too close to tell if one is within that margin. Signs are counted likewise. A percentage is null where the mean size is within the margin. Agreement between methods doesn't show that they're right.", "quantities": [{"quantity": "binding of the last atom, against a lone adatom, in eV", "methods_and_checks": ["Slab DFT in our DFT code, on the lowest flat and heaped clusters that a search with learned potentials and DFT found. Each semilocal method relaxed those, and any hybrid's or VASP's values are single points. A positive binding is a gain. One that breaks or much stretches a bond of the slab counts as reacted, and is used only where no other was found, or where most clusters react. A cluster is heaped if an atom sits on top of others, or stands over 1.2 Å above one and clearly further from the slab, so an upright one counts. Any other is called flat, and can be tilted, puckered or even three-dimensional. Either may be a saddle. This method missed our own marks against measurements. In r²SCAN+rVV10, dimers' binding on metals had a median error of 47% (0.09 eV; always guessing the measured median gives 34%), too strong in 6 of 14, with the right sign in 10 of 11 changes over 0.1 eV. Lone atoms' binding, nearly all on metals, had a median error of 26% (0.53 eV; always guessing the measured median gives 15%), too strong in 21 of 26, with the right sign in 48 of 62 changes over 0.1 eV. Whether the flat cluster of six is the lower gave the observed wetting in 50 of 59 pairs, and wrongly said 'wets' in 9 and 'does not wet' in 0, while guessing that metals alone are wetted gets 50. No nitride, silica or passivated face was among these. The search can miss a form's lowest cluster, and the slab, its mesh or a sheet's cell can be too small. A search of twice the effort from another seed, on 25 random pairs whose surface mostly stays intact, ended over 0.1 eV lower for 8 of 129 structures and as much higher for 1 (by at most 1.2 eV, or 11% of that one's binding against free atoms). It found 6 forms that the first hadn't, and missed 3. With a denser mesh (and a metal one layer thicker) or a wider sheet, the binding per atom of 12 clusters of four against free atoms moved by at most 0.09 eV (2%). Heaped less flat moved by at most 0.11 eV (10% of its mean size), but for one case whose new search missed the lowest heap, by 2.0 eV."], "members": [{"member": "2 atoms", "note": "The lone adatom sits in the cell's one vacancy, so a binding against lone adatoms or smaller clusters sets one cluster on one vacancy against parts that each have their own. It's far weaker than the binding of an atom that arrives over the perfect sheet, and a negative value doesn't mean that the atoms repel. Its own record lists doubts.", "r²SCAN+rVV10": -1.06, "PBEsol": -0.78, "rev-vdW-DF2": -1.11, "HSE06+D3(BJ)": -1.68}, {"member": "3 atoms", "note": "The lone adatom sits in the cell's one vacancy, so a binding against lone adatoms or smaller clusters sets one cluster on one vacancy against parts that each have their own. It's far weaker than the binding of an atom that arrives over the perfect sheet, and a negative value doesn't mean that the atoms repel. Its own record lists doubts.", "r²SCAN+rVV10": -0.05, "PBEsol": 0.14, "rev-vdW-DF2": -0.13}, {"member": "4 atoms", "note": "The lone adatom sits in the cell's one vacancy, so a binding against lone adatoms or smaller clusters sets one cluster on one vacancy against parts that each have their own. It's far weaker than the binding of an atom that arrives over the perfect sheet, and a negative value doesn't mean that the atoms repel. Its own record lists doubts.", "r²SCAN+rVV10": -0.87, "PBEsol": -0.78, "rev-vdW-DF2": -1.04}, {"member": "5 atoms", "note": "The lone adatom sits in the cell's one vacancy, so a binding against lone adatoms or smaller clusters sets one cluster on one vacancy against parts that each have their own. It's far weaker than the binding of an atom that arrives over the perfect sheet, and a negative value doesn't mean that the atoms repel. A reacted structure lies 0.7 eV lower in r²SCAN+rVV10. Its own record lists doubts.", "r²SCAN+rVV10": -0.78, "PBEsol": -0.64, "rev-vdW-DF2": -0.78}, {"member": "6 atoms", "note": "The lone adatom sits in the cell's one vacancy, so a binding against lone adatoms or smaller clusters sets one cluster on one vacancy against parts that each have their own. It's far weaker than the binding of an atom that arrives over the perfect sheet, and a negative value doesn't mean that the atoms repel. Its flat form's atoms differ in height by 1.0 Å, so that form isn't a level layer. Its own record lists doubts.", "r²SCAN+rVV10": -0.44, "PBEsol": -0.52, "rev-vdW-DF2": -0.48}], "agreement": {"margin": 0.05, "all methods": {"on_each_member's_sign": {"agree": 4, "disagree": 1}, "on_each_pair's_order": {"agree": 9, "disagree": 0, "too_close_to_tell": 1}}, "PBEsol against r²SCAN+rVV10": {"on_each_member's_sign": {"agree": 4, "disagree": 0, "too_close_to_tell": 1}, "on_each_pair's_order": {"agree": 9, "disagree": 0, "too_close_to_tell": 1}, "mean_difference": 0.124, "mean_absolute_difference_as_percent_of_the_mean_size": 24.4, "mean_absolute_difference_in_changes_between_members_as_percent_of_their_mean_size": 33.5}, "rev-vdW-DF2 against r²SCAN+rVV10": {"on_each_member's_sign": {"agree": 4, "disagree": 0, "too_close_to_tell": 1}, "on_each_pair's_order": {"agree": 10, "disagree": 0}, "mean_difference": -0.068, "mean_absolute_difference_as_percent_of_the_mean_size": 10.6, "mean_absolute_difference_in_changes_between_members_as_percent_of_their_mean_size": 15.5}}}, {"quantity": "energy per atom over the bulk metal, in eV", "methods_and_checks": ["Slab DFT in our DFT code, on the lowest flat and heaped clusters that a search with learned potentials and DFT found. Each semilocal method relaxed those, and any hybrid's or VASP's values are single points. A positive binding is a gain. One that breaks or much stretches a bond of the slab counts as reacted, and is used only where no other was found, or where most clusters react. A cluster is heaped if an atom sits on top of others, or stands over 1.2 Å above one and clearly further from the slab, so an upright one counts. Any other is called flat, and can be tilted, puckered or even three-dimensional. Either may be a saddle. This method missed our own marks against measurements. In r²SCAN+rVV10, dimers' binding on metals had a median error of 47% (0.09 eV; always guessing the measured median gives 34%), too strong in 6 of 14, with the right sign in 10 of 11 changes over 0.1 eV. Lone atoms' binding, nearly all on metals, had a median error of 26% (0.53 eV; always guessing the measured median gives 15%), too strong in 21 of 26, with the right sign in 48 of 62 changes over 0.1 eV. Whether the flat cluster of six is the lower gave the observed wetting in 50 of 59 pairs, and wrongly said 'wets' in 9 and 'does not wet' in 0, while guessing that metals alone are wetted gets 50. No nitride, silica or passivated face was among these. The search can miss a form's lowest cluster, and the slab, its mesh or a sheet's cell can be too small. A search of twice the effort from another seed, on 25 random pairs whose surface mostly stays intact, ended over 0.1 eV lower for 8 of 129 structures and as much higher for 1 (by at most 1.2 eV, or 11% of that one's binding against free atoms). It found 6 forms that the first hadn't, and missed 3. With a denser mesh (and a metal one layer thicker) or a wider sheet, the binding per atom of 12 clusters of four against free atoms moved by at most 0.09 eV (2%). Heaped less flat moved by at most 0.11 eV (10% of its mean size), but for one case whose new search missed the lowest heap, by 2.0 eV."], "members": [{"member": "2 atoms", "note": "Its own record lists doubts.", "r²SCAN+rVV10": 1.18, "PBEsol": 0.98, "rev-vdW-DF2": 1.03}, {"member": "3 atoms", "note": "Its own record lists doubts.", "r²SCAN+rVV10": 1.02, "PBEsol": 0.8, "rev-vdW-DF2": 0.89}, {"member": "4 atoms", "note": "Its own record lists doubts.", "r²SCAN+rVV10": 1.15, "PBEsol": 0.95, "rev-vdW-DF2": 1.04}, {"member": "5 atoms", "note": "A reacted structure lies 0.7 eV lower in r²SCAN+rVV10. Its own record lists doubts.", "r²SCAN+rVV10": 1.2, "PBEsol": 1.0, "rev-vdW-DF2": 1.08}, {"member": "6 atoms", "note": "Its flat form's atoms differ in height by 1.0 Å, so that form isn't a level layer. Its own record lists doubts.", "r²SCAN+rVV10": 1.18, "PBEsol": 1.02, "rev-vdW-DF2": 1.06}], "agreement": {"margin": 0.04, "all methods": {"on_each_member's_sign": {"agree": 5, "disagree": 0}, "on_each_pair's_order": {"agree": 4, "disagree": 0, "too_close_to_tell": 6}}, "PBEsol against r²SCAN+rVV10": {"on_each_member's_sign": {"agree": 5, "disagree": 0}, "on_each_pair's_order": {"agree": 5, "disagree": 0, "too_close_to_tell": 5}, "mean_difference": -0.196, "mean_absolute_difference_as_percent_of_the_mean_size": 17.1, "mean_absolute_difference_in_changes_between_members_as_percent_of_their_mean_size": 30.8}, "rev-vdW-DF2 against r²SCAN+rVV10": {"on_each_member's_sign": {"agree": 5, "disagree": 0}, "on_each_pair's_order": {"agree": 4, "disagree": 0, "too_close_to_tell": 6}, "mean_difference": -0.126, "mean_absolute_difference_as_percent_of_the_mean_size": 11.0, "mean_absolute_difference_in_changes_between_members_as_percent_of_their_mean_size": 23.1}}}, {"quantity": "heaped less flat, for the whole cluster (positive if flat is lower), in eV", "methods_and_checks": ["Slab DFT in our DFT code, on the lowest flat and heaped clusters that a search with learned potentials and DFT found. Each semilocal method relaxed those, and any hybrid's or VASP's values are single points. A positive binding is a gain. One that breaks or much stretches a bond of the slab counts as reacted, and is used only where no other was found, or where most clusters react. A cluster is heaped if an atom sits on top of others, or stands over 1.2 Å above one and clearly further from the slab, so an upright one counts. Any other is called flat, and can be tilted, puckered or even three-dimensional. Either may be a saddle. This method missed our own marks against measurements. In r²SCAN+rVV10, dimers' binding on metals had a median error of 47% (0.09 eV; always guessing the measured median gives 34%), too strong in 6 of 14, with the right sign in 10 of 11 changes over 0.1 eV. Lone atoms' binding, nearly all on metals, had a median error of 26% (0.53 eV; always guessing the measured median gives 15%), too strong in 21 of 26, with the right sign in 48 of 62 changes over 0.1 eV. Whether the flat cluster of six is the lower gave the observed wetting in 50 of 59 pairs, and wrongly said 'wets' in 9 and 'does not wet' in 0, while guessing that metals alone are wetted gets 50. No nitride, silica or passivated face was among these. The search can miss a form's lowest cluster, and the slab, its mesh or a sheet's cell can be too small. A search of twice the effort from another seed, on 25 random pairs whose surface mostly stays intact, ended over 0.1 eV lower for 8 of 129 structures and as much higher for 1 (by at most 1.2 eV, or 11% of that one's binding against free atoms). It found 6 forms that the first hadn't, and missed 3. With a denser mesh (and a metal one layer thicker) or a wider sheet, the binding per atom of 12 clusters of four against free atoms moved by at most 0.09 eV (2%). Heaped less flat moved by at most 0.11 eV (10% of its mean size), but for one case whose new search missed the lowest heap, by 2.0 eV."], "members": [{"member": "3 atoms", "note": "Its own record lists doubts.", "r²SCAN+rVV10": 1.34, "PBEsol": 2.12, "rev-vdW-DF2": 1.46}, {"member": "4 atoms", "note": "Its own record lists doubts.", "r²SCAN+rVV10": -0.11, "PBEsol": 0.74, "rev-vdW-DF2": 0.13, "HSE06+D3(BJ)": -0.92}, {"member": "5 atoms", "note": "A reacted structure lies 0.7 eV lower in r²SCAN+rVV10. Its own record lists doubts.", "r²SCAN+rVV10": -0.09, "PBEsol": 0.72, "rev-vdW-DF2": 0.18}, {"member": "6 atoms", "note": "Its flat form's atoms differ in height by 1.0 Å, so that form isn't a level layer. Its own record lists doubts.", "r²SCAN+rVV10": -0.26, "PBEsol": 0.47, "rev-vdW-DF2": -0.28, "HSE06+D3(BJ)": -0.72}], "agreement": {"margin": 0.05, "all methods": {"on_each_member's_sign": {"agree": 1, "disagree": 3}, "on_each_pair's_order": {"agree": 4, "disagree": 1, "too_close_to_tell": 1}}, "PBEsol against r²SCAN+rVV10": {"on_each_member's_sign": {"agree": 1, "disagree": 3}, "on_each_pair's_order": {"agree": 5, "disagree": 0, "too_close_to_tell": 1}, "mean_difference": 0.792, "mean_absolute_difference_as_percent_of_the_mean_size": 176.1, "mean_absolute_difference_in_changes_between_members_as_percent_of_their_mean_size": 8.1}, "rev-vdW-DF2 against r²SCAN+rVV10": {"on_each_member's_sign": {"agree": 2, "disagree": 2}, "on_each_pair's_order": {"agree": 5, "disagree": 0, "too_close_to_tell": 1}, "mean_difference": 0.152, "mean_absolute_difference_as_percent_of_the_mean_size": 36.1, "mean_absolute_difference_in_changes_between_members_as_percent_of_their_mean_size": 20.5}, "HSE06+D3(BJ) against r²SCAN+rVV10": {"on_each_member's_sign": {"agree": 2, "disagree": 0}, "on_each_pair's_order": {"agree": 0, "disagree": 1}, "mean_difference": -0.635, "mean_absolute_difference_as_percent_of_the_mean_size": 343.2, "mean_absolute_difference_in_changes_between_members_as_percent_of_their_mean_size": 233.3}}}]}